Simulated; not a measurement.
{"series": "Wet etching by OH⁻, with 3 further water molecules: SiH₂(OH) bound to a larger piece of Si or SiGe", "what_changes": "the group that leaves", "about": "These values are gathered from the members' own records, and the series may have further members that aren't given here. A pair of members is compared in the methods that have both. The methods disagree on it if two put it in opposite orders, each by more than any stated margin, and it's otherwise too close to tell if one is within that margin. Signs are counted likewise. A percentage is null where the mean size is within the margin. Agreement between methods doesn't show that they're right.", "quantities": [{"quantity": "the free-energy barrier at 25 °C, in kJ/mol, as the largest rise from the separate reactants, their complex or an intermediate", "methods_and_checks": ["Each cluster is a free molecule, whose name gives the bond that breaks after a dash, or as atoms 1 and 2 of its SMILES, and one step's rate isn't a film's etch rate. The functionals' values are def2-TZVPD single points by PySCF 2.15.1, in SMD water unless another continuum is named, on B3LYP-D4's structures, which a learned potential proposed, and with B3LYP-D4's vibrations. Any CCSD(T) is Psi4 1.11's DLPNO, with MP2's correction to the basis limit and ωB97M-V's solvation. The separate reactants are the cluster alone, and the etchant with its waters, each at 1 mol/L but for water, which is pure. Every method's barrier is along the path whose top is the lowest found by ωB97M-V, though it may start from a minimum beside that path, and every method's highest free energy is on that same path, which needn't be the lowest by the other methods. These calculations missed their check against measurements. ωB97M-V's barriers are 13 kJ/mol (17%) off on average for molecules in water, and order 49 of 53 clearly different pairs rightly, but its differences are about as far off as the measured ones are large. Against films' etch rates it's 27 kJ/mol (30%) off for Si, Ge and their compounds, and 44 (54%) too low for metals' oxides. It orders only 24 of 35 clear pairs of films rightly, and wrongly makes nitride faster than silica in dilute HF, and Ge slower than Si in H₂O₂.", "Water's own path also runs in such a bath, so a barrier above water's doesn't mean that this etchant slows the step."], "members": [{"member": "SiH₂(OH)–SiH₃", "note": "Associative.", "ωB97M-V": 50.0, "PBE0-D3(BJ)": 53.0, "r²SCAN-D4": 50.1, "LC-ωPBE-D3(BJ)": 51.5, "CCSD(T)": 58.5, "ωB97M-V in C-PCM": 47.8}, {"member": "SiH₂(OH)–SiH₂SiH₃", "note": "Associative.", "ωB97M-V": 47.2, "PBE0-D3(BJ)": 52.7, "r²SCAN-D4": 49.2, "LC-ωPBE-D3(BJ)": 50.1, "CCSD(T)": 54.8, "ωB97M-V in C-PCM": 46.3}, {"member": "SiH₂(OH)–SiH(SiH₃)₂", "note": "Direct.", "ωB97M-V": 71.0, "PBE0-D3(BJ)": 72.0, "r²SCAN-D4": 67.3, "LC-ωPBE-D3(BJ)": 74.9, "CCSD(T)": 83.6, "ωB97M-V in C-PCM": 68.3}, {"member": "SiH₂(OH)–Si(SiH₃)₃", "note": "Associative.", "ωB97M-V": 59.2, "PBE0-D3(BJ)": 64.2, "r²SCAN-D4": 57.1, "LC-ωPBE-D3(BJ)": 62.9, "ωB97M-V in C-PCM": 54.4}, {"member": "SiH₂(OH)–Si(SiH₃)₂GeH₃", "note": "Associative.", "ωB97M-V": 55.4, "PBE0-D3(BJ)": 61.3, "r²SCAN-D4": 56.7, "LC-ωPBE-D3(BJ)": 58.7, "ωB97M-V in C-PCM": 49.3}, {"member": "SiH₂(OH)–Si(SiH₃)(GeH₃)₂", "note": "Direct.", "ωB97M-V": 71.0, "PBE0-D3(BJ)": 73.0, "r²SCAN-D4": 67.6, "LC-ωPBE-D3(BJ)": 75.4, "ωB97M-V in C-PCM": 63.5}, {"member": "SiH₂(OH)–Si(GeH₃)₃", "note": "Associative.", "ωB97M-V": 50.7, "PBE0-D3(BJ)": 58.4, "r²SCAN-D4": 52.7, "LC-ωPBE-D3(BJ)": 53.9, "ωB97M-V in C-PCM": 46.6}, {"member": "SiH₂(OH)–Ge(SiH₃)₃", "note": "Direct.", "ωB97M-V": 61.4, "PBE0-D3(BJ)": 63.8, "r²SCAN-D4": 58.9, "LC-ωPBE-D3(BJ)": 65.5, "ωB97M-V in C-PCM": 55.6}, {"member": "SiH₂(OH)–Ge(GeH₃)₃", "note": "Associative.", "ωB97M-V": 53.2, "PBE0-D3(BJ)": 59.2, "r²SCAN-D4": 53.9, "LC-ωPBE-D3(BJ)": 56.1, "ωB97M-V in C-PCM": 51.5}], "agreement": {"margin": 4.0, "all methods": {"on_each_member's_sign": {"agree": 9, "disagree": 0}, "on_each_pair's_order": {"agree": 22, "disagree": 0, "too_close_to_tell": 14}}, "PBE0-D3(BJ) against ωB97M-V": {"on_each_member's_sign": {"agree": 9, "disagree": 0}, "on_each_pair's_order": {"agree": 25, "disagree": 0, "too_close_to_tell": 11}, "mean_difference": 4.28, "mean_absolute_difference_as_percent_of_the_mean_size": 7.4, "mean_absolute_difference_in_changes_between_members_as_percent_of_their_mean_size": 26.0}, "r²SCAN-D4 against ωB97M-V": {"on_each_member's_sign": {"agree": 9, "disagree": 0}, "on_each_pair's_order": {"agree": 24, "disagree": 0, "too_close_to_tell": 12}, "mean_difference": -0.622, "mean_absolute_difference_as_percent_of_the_mean_size": 3.4, "mean_absolute_difference_in_changes_between_members_as_percent_of_their_mean_size": 26.6}, "LC-ωPBE-D3(BJ) against ωB97M-V": {"on_each_member's_sign": {"agree": 9, "disagree": 0}, "on_each_pair's_order": {"agree": 27, "disagree": 0, "too_close_to_tell": 9}, "mean_difference": 3.32, "mean_absolute_difference_as_percent_of_the_mean_size": 5.8, "mean_absolute_difference_in_changes_between_members_as_percent_of_their_mean_size": 9.5}, "ωB97M-V in C-PCM against ωB97M-V": {"on_each_member's_sign": {"agree": 9, "disagree": 0}, "on_each_pair's_order": {"agree": 23, "disagree": 0, "too_close_to_tell": 13}, "mean_difference": -3.98, "mean_absolute_difference_as_percent_of_the_mean_size": 6.9, "mean_absolute_difference_in_changes_between_members_as_percent_of_their_mean_size": 26.3}, "CCSD(T) against ωB97M-V": {"on_each_member's_sign": {"agree": 3, "disagree": 0}, "on_each_pair's_order": {"agree": 2, "disagree": 0, "too_close_to_tell": 1}, "mean_difference": 9.57, "mean_absolute_difference_as_percent_of_the_mean_size": 17.1, "mean_absolute_difference_in_changes_between_members_as_percent_of_their_mean_size": 21.0}}}, {"quantity": "the path's highest free energy above the separate reactants at 25 °C, in kJ/mol", "methods_and_checks": ["Each cluster is a free molecule, whose name gives the bond that breaks after a dash, or as atoms 1 and 2 of its SMILES, and one step's rate isn't a film's etch rate. The functionals' values are def2-TZVPD single points by PySCF 2.15.1, in SMD water unless another continuum is named, on B3LYP-D4's structures, which a learned potential proposed, and with B3LYP-D4's vibrations. Any CCSD(T) is Psi4 1.11's DLPNO, with MP2's correction to the basis limit and ωB97M-V's solvation. The separate reactants are the cluster alone, and the etchant with its waters, each at 1 mol/L but for water, which is pure. Every method's barrier is along the path whose top is the lowest found by ωB97M-V, though it may start from a minimum beside that path, and every method's highest free energy is on that same path, which needn't be the lowest by the other methods. These calculations missed their check against measurements. ωB97M-V's barriers are 13 kJ/mol (17%) off on average for molecules in water, and order 49 of 53 clearly different pairs rightly, but its differences are about as far off as the measured ones are large. Against films' etch rates it's 27 kJ/mol (30%) off for Si, Ge and their compounds, and 44 (54%) too low for metals' oxides. It orders only 24 of 35 clear pairs of films rightly, and wrongly makes nitride faster than silica in dilute HF, and Ge slower than Si in H₂O₂.", "Water's own path also runs in such a bath, so a barrier above water's doesn't mean that this etchant slows the step."], "members": [{"member": "SiH₂(OH)–SiH₃", "PBE0-D3(BJ)": 42.2, "r²SCAN-D4": 33.4, "LC-ωPBE-D3(BJ)": 47.7, "CCSD(T)": 46.5, "ωB97M-V in C-PCM": 33.4}, {"member": "SiH₂(OH)–SiH₂SiH₃", "ωB97M-V": 31.6, "PBE0-D3(BJ)": 36.0, "r²SCAN-D4": 29.1, "LC-ωPBE-D3(BJ)": 38.8, "CCSD(T)": 37.2, "ωB97M-V in C-PCM": 29.6}, {"member": "SiH₂(OH)–SiH(SiH₃)₂", "ωB97M-V": 54.8, "PBE0-D3(BJ)": 53.8, "r²SCAN-D4": 47.2, "LC-ωPBE-D3(BJ)": 62.7, "CCSD(T)": 65.3, "ωB97M-V in C-PCM": 52.5}, {"member": "SiH₂(OH)–Si(SiH₃)₃", "ωB97M-V": 40.4, "PBE0-D3(BJ)": 42.5, "r²SCAN-D4": 33.3, "LC-ωPBE-D3(BJ)": 47.8, "ωB97M-V in C-PCM": 36.2}, {"member": "SiH₂(OH)–Si(SiH₃)₂GeH₃", "ωB97M-V": 42.1, "PBE0-D3(BJ)": 46.2, "r²SCAN-D4": 39.4, "LC-ωPBE-D3(BJ)": 49.3, "ωB97M-V in C-PCM": 36.1}, {"member": "SiH₂(OH)–Si(SiH₃)(GeH₃)₂", "ωB97M-V": 58.8, "PBE0-D3(BJ)": 58.8, "r²SCAN-D4": 51.7, "LC-ωPBE-D3(BJ)": 67.3, "ωB97M-V in C-PCM": 52.0}, {"member": "SiH₂(OH)–Si(GeH₃)₃", "ωB97M-V": 39.8, "PBE0-D3(BJ)": 45.6, "r²SCAN-D4": 38.1, "LC-ωPBE-D3(BJ)": 47.3, "ωB97M-V in C-PCM": 36.0}, {"member": "SiH₂(OH)–Ge(SiH₃)₃", "ωB97M-V": 45.6, "PBE0-D3(BJ)": 46.4, "r²SCAN-D4": 39.0, "LC-ωPBE-D3(BJ)": 54.1, "ωB97M-V in C-PCM": 38.1}, {"member": "SiH₂(OH)–Ge(GeH₃)₃", "ωB97M-V": 41.2, "PBE0-D3(BJ)": 45.3, "r²SCAN-D4": 38.0, "LC-ωPBE-D3(BJ)": 48.1, "ωB97M-V in C-PCM": 39.3}]}]}